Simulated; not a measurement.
{"formula": "LiB15", "space_group": "Imma", "property": "Bader charges", "method": {"name": "r²SCAN, with Bader's analysis of the density", "program": "our DFT code", "known_error": "In our tests on over 100 crystals, our DFT code's and VASP's mean charges of an element differed by 0.01 e in the median, and by about 0.3 e at most, in perchlorates, where our DFT code's match a calculation with all the electrons."}, "notes": ["Sites are numbered by element in the order of the structure's list, and are given only where an element's atoms differ by 0.05 e or more.", "A Bader charge is not an oxidation state: in a salt it's usually smaller, and in an alloy it also counts how the atoms share the space.", "Our own script averages the atoms' charges, and gives any maximum of the density on a bond between two like atoms of a non-metal or metalloid to those atoms.", "Electrons between the atoms, as in an electride, count as an atom's unless the density has a maximum there."], "caution": "The crystal's structure or ground state is in some doubt; see the notes after the results.", "values": {"mean_charges_e": {"Li": 0.91, "B": -0.06}, "charges_of_unlike_sites_e": {"B1": -1.39, "B2": -0.05, "B3": 0.41, "B4": -0.05, "B5": -0.03, "B6": 0.0}, "mean_basin_volumes_Å3": {"Li": 3.7, "B": 8.0}}, "structure": {"cell": {"a": 5.841, "b": 10.181, "c": 8.35}, "sites": [["Li", "4e", 0, 0.25, 0.1773], ["B", "4e", 0, 0.25, 0.7566], ["B", "8h", 0, 0.1033, 0.6519], ["B", "8h", 0, 0.1479, 0.9024], ["B", "8h", 0, 0.1649, 0.4501], ["B", "16j", 0.1598, 0.0473, 0.3334], ["B", "16j", 0.2469, 0.0824, 0.5343]], "relaxed_in": "r²SCAN", "starting_structure": "a guess, made by putting other elements into another crystal's structure, and relaxing or resizing it with learned potentials"}, "ground_state": {"method": "r²SCAN", "program": "our DFT code", "energy_above_hull_meV_per_atom": 0, "magnetic_order": "none"}, "notes_on_the_results": {"notes": ["The remaining notes are on the crystal's structure and ground state.", "The ground state's bands, in r²SCAN, touch or overlap only slightly, and that functional can close a real gap."]}, "run_times": {"this_property": ["Our DFT code, r²SCAN single point with Bader charges (32 atoms, 360 k-points): 31 s on 16 vCPUs (Intel Xeon)."]}}